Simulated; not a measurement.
{"formula": "Ir3Ge4", "space_group": "Pnma", "property": "Bader charges", "method": {"name": "r²SCAN, with Bader's analysis of the density", "program": "our DFT code", "known_error": "In our tests on over 100 crystals, our DFT code's and VASP's mean charges of an element differed by 0.01 e in the median, and by about 0.3 e at most, in perchlorates, where our DFT code's match a calculation with all the electrons."}, "notes": ["Sites are numbered by element in the order of the structure's list, and are given only where an element's atoms differ by 0.05 e or more.", "A Bader charge is not an oxidation state: in a salt it's usually smaller, and in an alloy it also counts how the atoms share the space.", "Our own script averages the atoms' charges, and gives any maximum of the density on a bond between two like atoms of a non-metal or metalloid to those atoms.", "Electrons between the atoms, as in an electride, count as an atom's unless the density has a maximum there.", "The values leave out spin–orbit coupling."], "structure": {"cell": {"a": 19.535, "b": 3.83, "c": 5.97}, "sites": [["Ir", "4c", 0.0316, 0.25, 0.1904], ["Ir", "4c", 0.1762, 0.25, 0.9982], ["Ir", "4c", 0.3259, 0.25, 0.1103], ["Ge", "4c", 0.1441, 0.25, 0.3875], ["Ge", "4c", 0.2662, 0.25, 0.7086], ["Ge", "4c", 0.4096, 0.25, 0.4278], ["Ge", "4c", 0.4509, 0.25, 0.9684]], "relaxed_in": "r²SCAN", "starting_structure": "a guess, made by putting other elements into another crystal's structure, and relaxing or resizing it with learned potentials"}, "values": {"mean_charges_e": {"Ir": -0.75, "Ge": 0.57}, "charges_of_unlike_sites_e": {"Ir1": -0.75, "Ir2": -0.72, "Ir3": -0.8, "Ge1": 0.66, "Ge2": 0.54, "Ge3": 0.49, "Ge4": 0.57}, "mean_basin_volumes_Å3": {"Ir": 19.3, "Ge": 13.4}}, "ground_state": {"method": "r²SCAN", "program": "our DFT code", "energy_above_hull_meV_per_atom": 54, "magnetic_order": "none"}, "run_times": {"this_property": ["Our DFT code, r²SCAN single point with Bader charges (28 atoms, 200 k-points): 85 s on 16 vCPUs (Intel Xeon)."]}}